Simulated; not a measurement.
{"series": "Adsorption of compounds of C on hydroxylated rutile SnO₂(110), with 4.7 terminal OH and 4.7 bridging OH per nm²", "what_changes": "the ligands", "about": "These values are gathered from the members' own records, and the series may have further members that aren't given here. A pair of members is compared in the methods that have both. The methods disagree on it if two put it in opposite orders, each by more than any stated margin, and it's otherwise too close to tell if one is within that margin. Signs are counted likewise. A percentage is null where the mean size is within the margin. Agreement between methods doesn't show that they're right.", "quantities": [{"quantity": "adsorption energy, in eV", "methods_and_checks": ["Plane-wave PAW DFT, with one adsorbate in a periodic slab's cell. A learned potential proposed the poses, r²SCAN+rVV10 relaxed the best, and the other functionals took its lowest structure, which they relaxed again on metals and left as it was elsewhere, so another form may be lower in them. Each value is for the lowest structure found in which the adsorbate stays whole, counted from the clean slab and the free adsorbate, and is negative for binding. A member that reacted in every start, or in effect in its lowest structure, is missing. Reactions weren't searched for and no barrier was calculated, so a member with no remark on a lower product may be only metastable too. Members can also differ in their cell, as each one's coverage shows, and unlike surfaces in their slab's thickness and in how fully they're ended."], "members": [{"member": "CH4", "note": "0.8 per nm²; no bond to the surface; its class is unchecked against measurements", "r²SCAN+rVV10": -0.17, "rev-vdW-DF2": -0.14, "RPBE-D3": -0.16, "HSE06-D3": -0.18, "ωB97M-V": -0.17}, {"member": "CHF3", "note": "0.8 per nm²; hydrogen-bonded; its class is unchecked against measurements", "r²SCAN+rVV10": -0.33, "rev-vdW-DF2": -0.26, "RPBE-D3": -0.24, "HSE06-D3": -0.29, "ωB97M-V": -0.33}, {"member": "CF4", "note": "0.8 per nm²; no bond to the surface; its class is unchecked against measurements", "r²SCAN+rVV10": -0.27, "rev-vdW-DF2": -0.18, "RPBE-D3": -0.14, "HSE06-D3": -0.18, "ωB97M-V": -0.25}], "agreement": {"margin": 0.05, "all methods": {"on_each_member's_sign": {"agree": 3, "disagree": 0}, "on_each_pair's_order": {"agree": 2, "disagree": 0, "too_close_to_tell": 1}}, "rev-vdW-DF2 against r²SCAN+rVV10": {"on_each_member's_sign": {"agree": 3, "disagree": 0}, "on_each_pair's_order": {"agree": 2, "disagree": 0, "too_close_to_tell": 1}, "mean_difference": 0.0633, "mean_absolute_difference_as_percent_of_the_mean_size": 24.7, "mean_absolute_difference_in_changes_between_members_as_percent_of_their_mean_size": 37.5}, "RPBE-D3 against r²SCAN+rVV10": {"on_each_member's_sign": {"agree": 3, "disagree": 0}, "on_each_pair's_order": {"agree": 2, "disagree": 0, "too_close_to_tell": 1}, "mean_difference": 0.0767, "mean_absolute_difference_as_percent_of_the_mean_size": 29.9, "mean_absolute_difference_in_changes_between_members_as_percent_of_their_mean_size": 75.0}, "HSE06-D3 against r²SCAN+rVV10": {"on_each_member's_sign": {"agree": 3, "disagree": 0}, "on_each_pair's_order": {"agree": 2, "disagree": 0, "too_close_to_tell": 1}, "mean_difference": 0.04, "mean_absolute_difference_as_percent_of_the_mean_size": 18.2, "mean_absolute_difference_in_changes_between_members_as_percent_of_their_mean_size": 62.5}, "ωB97M-V against r²SCAN+rVV10": {"on_each_member's_sign": {"agree": 3, "disagree": 0}, "on_each_pair's_order": {"agree": 3, "disagree": 0}, "mean_difference": 0.00667, "mean_absolute_difference_as_percent_of_the_mean_size": 2.6, "mean_absolute_difference_in_changes_between_members_as_percent_of_their_mean_size": 12.5}}}]}